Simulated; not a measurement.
{"property": "segregation of a dopant, solute or vacancy to a planar fault", "host": "AlN", "host_structure": "wurtzite", "fault": "I1 stacking fault on (0 0 0 1)", "guest": "Mn on a site of Al, at a charge of −1", "series": ["Guests on sites of Al at the I1 stacking fault on (0 0 0 1) in wurtzite AlN"], "definition": "A segregation energy is that of the cell with the guest at a site, less that with it at the reference, 13.4 Å from the fault's middle. A negative one means that the fault binds the guest. The cell has a uniform background of opposite charge, and no free carriers. The record is for this charge alone, which needn't be the stable one. The fault is polar: in r²SCAN an electron's potential energy steps by −0.291 eV across it, as the height rises towards the cation face. So a negative guest lies 0.291 eV higher anywhere below the fault, until free carriers screen the step. Its energies are shifted to count from the crystal on the other side, with the repeated cell's own field taken out. Every method takes r²SCAN's step, so they agree more than they otherwise would.", "method": "r²SCAN, with plane waves and PAW, in a fixed periodic cell of 264 sites, in which the faults lie 27 Å apart and the guest 10.8 Å from its images. The learned potential PET-MAD, which knows no charge, relaxed 24 starts, with the guest or its neighbours pushed off each site. r²SCAN relaxed every atom, from each ideal site, shaken and without symmetry. The plane waves faded out smoothly about a cutoff of 510 eV, with Gaussian smearing of 0.01 eV, and energies are taken to zero width. The k-mesh was 2×2×1, shifted off Γ. The DFT code's search for lower electronic states ran on each final structure, and included magnetic ones. HSE06 and PBEsol repeated the main sites as single points on r²SCAN's structures, at 480 and 480 eV. The structures were scaled by 1.002 for PBEsol, which brings the pure host to that functional's own volume. There is no spin–orbit coupling, and no vibration or temperature. Neighbours are listed out to 2.30 Å, or to 1.22 times the nearest one's distance if that is more.", "known_errors": "No segregation energy has been checked against a measurement. Wider or longer cells moved ten guests' energies by 0.003 eV (3%) on average, and at most by 0.019. A search with about three times the starts, and harder shakes, changed one of 32 cases drawn at random by over 0.01 eV: an interstitial H, by 0.08. None of those guests had a lone pair.", "segregation_energy_on_the_site_nearest_the_fault's_middle_eV": {"r2SCAN": 0.108, "HSE06": 0.125, "PBEsol": 0.09}, "agreement": "The methods agree on the sign. They span 0.035, or 33% of their mean size.", "lowest_site_near_the_fault": {"height_ang": 1.55, "segregation_energy_eV": {"r2SCAN": -0.046, "HSE06": -0.024, "PBEsol": -0.076}}, "sites": [{"height_ang": -0.96, "segregation_energy_eV": {"r2SCAN": 0.108, "HSE06": 0.125, "PBEsol": 0.09}, "r2SCAN": {"without_the_guest": {"stacking": "cubic", "neighbours_ang": "3 N at 1.889, 1 N at 1.911", "bader_charge_e": 2.5}, "neighbours_ang": "3 N at 2.052, 1 N at 2.074", "move_off_the_site_ang": 0.05, "bader_charge_e": 1.28, "moment_muB": 4.24, "gap_on_a_mesh_that_misses_the_band_edges_eV": 3.04}}, {"height_ang": 1.55, "segregation_energy_eV": {"r2SCAN": -0.046, "HSE06": -0.024, "PBEsol": -0.076}, "r2SCAN": {"without_the_guest": {"stacking": "hexagonal", "neighbours_ang": "3 N at 1.893, 1 N at 1.898", "bader_charge_e": 2.5}, "neighbours_ang": "3 N at 2.045, 1 N at 2.077", "move_off_the_site_ang": 0.0, "bader_charge_e": 1.28, "moment_muB": 4.23, "gap_on_a_mesh_that_misses_the_band_edges_eV": 3.16}}, {"height_ang": -3.45, "segregation_energy_eV": {"r2SCAN": 0.314}, "r2SCAN": {"without_the_guest": {"stacking": "hexagonal", "neighbours_ang": "3 N at 1.889, 1 N at 1.899", "bader_charge_e": 2.5}, "neighbours_ang": "3 N at 2.053, 1 N at 2.060", "move_off_the_site_ang": 0.02, "bader_charge_e": 1.29, "moment_muB": 4.25, "gap_on_a_mesh_that_misses_the_band_edges_eV": 2.94}}, {"height_ang": 4.04, "segregation_energy_eV": {"r2SCAN": -0.001}, "r2SCAN": {"without_the_guest": {"stacking": "hexagonal", "neighbours_ang": "3 N at 1.889, 1 N at 1.898", "bader_charge_e": 2.5}, "neighbours_ang": "3 N at 2.052, 1 N at 2.069", "move_off_the_site_ang": 0.02, "bader_charge_e": 1.29, "moment_muB": 4.26, "gap_on_a_mesh_that_misses_the_band_edges_eV": 3.25}}, {"height_ang": 11.52, "segregation_energy_eV": {"r2SCAN": 0.0}, "r2SCAN": {"without_the_guest": {"stacking": "hexagonal", "neighbours_ang": "3 N at 1.889, 1 N at 1.898", "bader_charge_e": 2.5}, "neighbours_ang": "3 N at 2.053, 1 N at 2.069", "move_off_the_site_ang": 0.03, "bader_charge_e": 1.29, "moment_muB": 4.26, "gap_on_a_mesh_that_misses_the_band_edges_eV": 2.93}}, {"height_ang": -13.41, "role": "the reference", "stands_at_eV": 0.292, "r2SCAN": {"without_the_guest": {"stacking": "hexagonal", "neighbours_ang": "3 N at 1.889, 1 N at 1.898", "bader_charge_e": 2.5}, "neighbours_ang": "3 N at 2.053, 1 N at 2.069", "move_off_the_site_ang": 0.02, "bader_charge_e": 1.29, "moment_muB": 4.26, "gap_on_a_mesh_that_misses_the_band_edges_eV": 2.88}}], "clean_fault_r2SCAN": {"energy_mJ_per_m2": 105, "expansion_along_the_normal_ang": 0.036, "volume_for_each_site_ang3": 10.42}, "perfect_crystal_r2SCAN": {"space_group": "P6_3mc (186)", "unstrained_cell_to_which_the_indices_refer": {"a_ang": 3.107, "b_ang": 3.107, "c_ang": 4.979, "alpha": 90.0, "beta": 90.0, "gamma": 120.0}, "bulk_modulus_at_fixed_shape_and_sites_GPa": 211, "unstrained_gap_eV": 4.91}, "structures_r2SCAN": {"about": "The atoms are those nearest the guest, in Å from it, with z along the fault's normal.", "cell_ang": [[9.321, -5.382, 0.0], [0.0, 10.763, 0.0], [-1.554, 0.897, 27.42]], "at_a_height_of_-0.96_ang": ["Mn 0.000 0.000 0.000", "N 0.000 1.936 -0.682", "N -1.676 -0.968 -0.682", "N 1.676 -0.968 -0.681", "N 0.000 0.000 2.074", "Al 1.557 0.899 2.489", "Al -1.557 0.899 2.489", "Al 0.000 -1.798 2.489", "Al 0.000 1.805 -2.529", "Al -1.564 -0.903 -2.529", "Al 1.564 -0.903 -2.529", "Al 1.552 2.699 -0.046", "Al 3.113 -0.006 -0.046", "Al -1.562 -2.693 -0.046", "Al 1.562 -2.693 -0.046", "Al -3.113 -0.006 -0.046", "Al -1.552 2.699 -0.046", "N 0.000 0.000 -3.131"], "at_the_reference": ["Mn 0.000 0.000 0.000", "N 1.683 0.972 -0.660", "N 0.000 -1.943 -0.660", "N -1.683 0.972 -0.660", "N 0.000 0.000 2.069", "Al 1.556 0.898 2.491", "Al 0.000 -1.796 2.491", "Al -1.555 0.898 2.491", "Al 1.564 0.903 -2.504", "Al 0.000 -1.806 -2.504", "Al -1.565 0.903 -2.504", "N 0.000 0.000 -3.106", "Al 1.565 2.692 -0.020", "Al 3.114 0.010 -0.020", "Al -1.549 -2.701 -0.020", "Al 1.549 -2.701 -0.020", "Al -3.114 0.010 -0.020", "Al -1.565 2.692 -0.020"]}, "run_times": ["r²SCAN relaxation of the perfect crystal, in the DFT code (4 atoms): 10 s on 8 vCPUs (AMD EPYC).", "r²SCAN relaxation of a fault, with single points of it and of the perfect crystal, in the DFT code, 2 runs (22 to 38 atoms): 43 to 101 s each on 16 vCPUs (AMD EPYC).", "a search of a guest's sites and forms on the learned potential PET-MAD (264 atoms): 130 s on 16 vCPUs (Intel Xeon).", "r²SCAN runs of the wide cell without a guest, in the DFT code, 2 runs (264 atoms): 28 to 72 s each on 16 vCPUs (AMD EPYC, Intel Xeon).", "r²SCAN relaxation and single point of a guest at one site, in the DFT code, 6 runs (264 atoms): 446 to 1,134 s each on 16 vCPUs (AMD EPYC, AMD EPYC 9R45, Intel Xeon).", "HSE06 single points on r²SCAN's structures, in the DFT code (264 atoms): 86 s on one H100.", "PBEsol search for the perfect crystal's volume, in the DFT code (4 atoms): 4 s on 8 vCPUs (AMD EPYC).", "PBEsol single points on r²SCAN's structures, in the DFT code, 3 runs (264 atoms): 197 to 252 s each on 16 vCPUs (AMD EPYC 9755, Intel Xeon 6975P-C)."]}